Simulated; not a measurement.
{"series": "Selective deposition: each precursor on a layer of CF₃C₂H₄SH [3,3,3-trifluoropropanethiol] on amorphous Si₃N₄ with 4.3 NH₂ and 4.3 NH per nm²", "what_changes": "the precursor", "about": "These values are gathered from the members' own records, and the series may have further members that aren't given here. A pair of members is compared in the methods that have both. The methods disagree on it if two put it in opposite orders, each by more than any stated margin, and it's otherwise too close to tell if one is within that margin. Signs are counted likewise. A percentage is null where the mean size is within the margin. Agreement between methods doesn't show that they're right.", "quantities": [{"quantity": "the whole precursor's adsorption energy on the full layer, in eV", "methods_and_checks": ["Plane-wave PAW DFT on slabs in the DFT code. Learned potentials proposed the structures, r²SCAN+rVV10 converged them, and any other method is a single point on those. Energies have no zero-point terms. Each member has the fastest of its searched reactions, by transition-state theory at 250 °C and 10 Pa, so the sort can change along the series. A product can fall back until its by-product leaves, or until a further step uses it up, which is assumed to take a second. An H atom that splits off an arriving molecule on a metal is assumed not to return. The layer is one packing in a small periodic cell, on an ideal slab, and a missing molecule repeats in every cell. A real layer has a range of gaps, and boundaries and dirt, and can spread aside to make room. A co-reactant can also change it, as by hydrolysing a silane's remaining ligands. So these numbers don't say whether a real film grows. No barrier in a layer has been checked against a measurement. Forty cases on layers were searched again, from another seed and with twice the effort. In r²SCAN+rVV10, 76 bound states moved by 0.06 eV on average (5% of the binding), and three were lower by 0.2 to 0.9 eV. 126 reactions' tops moved by 0.15 eV (13% of their mean distance from the gas's level): 12 were lower by 0.2 to 1.3 eV, and 14 higher by 0.2 to 1.0. So the fastest rate at 250 °C moved over a hundredfold on 17 of 75 faces. Both searches share their potentials and their rules for sites, and can miss the same path. These are calculated steps on ideal slabs, and no forecast of whether or where a film grows, even where the methods agree. A rule that we built on such steps called 22 of 50 published cases of selective deposition rightly (44%), where always saying “no selectivity” gets 25."], "members": [{"member": "MoCl₅ [molybdenum pentachloride]", "r²SCAN+rVV10": -0.67, "rev-vdW-DF2": -0.52, "optB88-vdW": -0.79, "HSE06-D3(BJ)": -0.59}]}, {"quantity": "the energy of the fastest reaction's top on the full layer, from the reactants, in eV"}, {"quantity": "the whole precursor's adsorption energy on the layer with one molecule missing, in eV", "methods_and_checks": ["Plane-wave PAW DFT on slabs in the DFT code. Learned potentials proposed the structures, r²SCAN+rVV10 converged them, and any other method is a single point on those. Energies have no zero-point terms. Each member has the fastest of its searched reactions, by transition-state theory at 250 °C and 10 Pa, so the sort can change along the series. A product can fall back until its by-product leaves, or until a further step uses it up, which is assumed to take a second. An H atom that splits off an arriving molecule on a metal is assumed not to return. The layer is one packing in a small periodic cell, on an ideal slab, and a missing molecule repeats in every cell. A real layer has a range of gaps, and boundaries and dirt, and can spread aside to make room. A co-reactant can also change it, as by hydrolysing a silane's remaining ligands. So these numbers don't say whether a real film grows. No barrier in a layer has been checked against a measurement. Forty cases on layers were searched again, from another seed and with twice the effort. In r²SCAN+rVV10, 76 bound states moved by 0.06 eV on average (5% of the binding), and three were lower by 0.2 to 0.9 eV. 126 reactions' tops moved by 0.15 eV (13% of their mean distance from the gas's level): 12 were lower by 0.2 to 1.3 eV, and 14 higher by 0.2 to 1.0. So the fastest rate at 250 °C moved over a hundredfold on 17 of 75 faces. Both searches share their potentials and their rules for sites, and can miss the same path. These are calculated steps on ideal slabs, and no forecast of whether or where a film grows, even where the methods agree. A rule that we built on such steps called 22 of 50 published cases of selective deposition rightly (44%), where always saying “no selectivity” gets 25."], "members": [{"member": "MoCl₅ [molybdenum pentachloride]", "r²SCAN+rVV10": -1.09, "rev-vdW-DF2": -0.94, "optB88-vdW": -1.23, "HSE06-D3(BJ)": -1.16}]}, {"quantity": "the energy of the fastest reaction's top on the layer with one molecule missing, from the reactants, in eV"}]}